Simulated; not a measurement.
{"property": "how strain changes a point defect's energies", "host": "wurtzite AlN", "formula": "AlN", "defect": "Ge on a site of Al paired with Zn on a site of Al", "symbol": "Ge_Al–Zn_Al", "method": "Plane-wave PAW DFT, in a supercell of 300 sites with one k-point at Γ, Gaussian smearing of 0.01 eV and no symmetry, at 0 K and without vibrations, dispersion or spin–orbit coupling. Each charge starts from its own lowest site, structure and spin, which a search of many sites, rebonded shapes and random moves had found in r²SCAN and HSE06, without strain and with an older build. HSE06 relaxed the atoms to 0.005 eV/Å without strain, and to 0.01 at each strain of the series. DD-r²SCAN and r²SCAN each moved the atoms again, without strain. Each method has its own lattice and elastic constants, and its cutoff's middle is 510 eV in HSE06, 570 eV in DD-r²SCAN and 570 eV in r²SCAN. DD-r²SCAN is a dielectric-dependent global hybrid on r²SCAN, whose 23.6% of exact exchange is the inverse of r²SCAN's optical permittivity. G₀W₀ gives only the slope of the host's gap, on r²SCAN's orbitals and lattice and among 6×6×2 k-points, and warned that its gap or screening isn't converged. Each relaxed cell was searched for lower electronic states, with an open shell's net spin held. A strained one starts from the unstrained structure and magnetic order, so another form may come lower under strain. Dipoles come from the stress less the perfect supercell's, averaged over the defect's own symmetry. Charged formation energies have Kumagai and Oba's correction, with r²SCAN's static permittivity and its slope in the strain. Their dipoles take the band edge's own slope, in place of the program's estimated offset.", "known_error": "Against measurements, and as a share of their mean size, HSE06 missed the volumes of 12 dopants in Si, Ge, GaAs and diamond by 20% on average, the pressure shifts of 16 levels in Si, Ge, GaAs and InP by 19%, and the traceless dipoles of 6 defects in Si and diamond by 26%, with every clear sign right. Most of those levels' shifts are largely the band's own. No other host was checked, and so no oxide or nitride.", "definitions": "Strain and stress are positive in tension. The conventional cell's a lies along x and its b in the plane of x and y, and tensors are listed as xx, yy, zz, yz, xz and xy. The elastic dipole is minus the formation energy's slope in the strain, with the atoms' chemical potentials fixed. The relaxation volume is that energy's slope in the pressure, where 1 Å³ is 6.24 meV/GPa. It's the crystal's change of volume at a fixed number of sites. An atom's listed neighbours are only its nearest, and may leave out bonds that are over about a tenth longer. A charged defect's values depend on where its electrons go, and have the Fermi level tied to the valence band's top unless they name the conduction band. Where a strain splits either edge, dipoles and slopes take its mean, while the series takes the highest valence state and the lowest conduction one. Under biaxial strain the crystal is a film on the named plane with a free face, and under uniaxial stress a bar along the named direction with free sides, both by linear elasticity. Slopes are for the printed orientation under each equivalent plane or direction. The series takes at each sign the one that lowers the energy most, as if the defect could turn. Each charge is oriented and turned by itself, so the difference of two charges' printed slopes needn't be a level's. The values hold only for the printed form and its copies under the host's symmetry. Any form on an unlike site or along an unlike bond (basal instead of along c, or the reverse) wasn't strained, though it can lie close in energy and have slopes of the other sign.", "notes": ["At the charge -2: In the search this pair lay above its separated parts at every Fermi level, so it isn't bound, and would last only while they can't move."], "host_crystal": {"space_group": "P6_3mc", "a_b_c_Å": {"HSE06": [3.105, 3.105, 4.968], "DD-r²SCAN": [3.094, 3.094, 4.951], "r²SCAN": [3.107, 3.107, 4.979]}, "volume_per_atom_Å3": {"HSE06": 10.37, "DD-r²SCAN": 10.26, "r²SCAN": 10.41}, "bulk_modulus_GPa": {"HSE06": 212, "DD-r²SCAN": 220, "r²SCAN": 210}, "elastic_constants_in_HSE06_GPa": {"C11": 406, "C12": 140, "C13": 110, "C33": 381, "C44": 123, "C66": 133}, "band_gap_eV": {"HSE06": 5.62, "DD-r²SCAN": 6.79, "r²SCAN": 4.91}, "gap_under_pressure_meV_per_GPa": {"HSE06": 43.7, "DD-r²SCAN": 43.8, "r²SCAN": 42.1, "G₀W₀": 47.5}, "dipole_to_add_per_unit_charge_for_the_conduction_band_in_HSE06_eV": [12.2, 12.2, 4.4, 0.0, 0.0, 0.0]}, "states": [{"charge": 1, "net_spin_μB": 1, "structure_in_HSE06": {"point_group_within_0.04_Å": "1", "in_words": "One Zn has 3 N at 1.95 to 2.00 Å and 1 N at 2.20 Å, and lies on a site of Al, which in the perfect crystal has 4 neighbours at a mean 1.89 Å. One Ge has 4 N at 1.83 to 1.88 Å, and lies on a site of Al, which in the perfect crystal has 4 neighbours at a mean 1.89 Å. The largest moments, in μB, are 0.52 on N.", "nearest_atoms_Å": ["Ge 1.58 -0.01 0.06", "Zn -1.58 0.01 -0.06", "N 0.12 -0.94 -0.54", "N 3.11 -0.89 -0.52", "N 1.56 1.77 -0.52", "N 1.57 0.00 1.94", "N -1.55 1.90 -0.53", "N -3.20 -0.96 -0.53", "N -1.55 0.00 2.14"]}, "Bader_charges_and_volumes_in_HSE06": "Zn +1.12 e and 10.1 Å³; Ge +2.13 e and 8.2 Å³; the perfect host's Al +2.48 e and 3.7 Å³; the perfect host's N -2.48 e and 17.0 Å³", "elastic_dipole_eV": {"HSE06": [4.3, 3.9, 9.4, 0.1, -0.3, 0.1], "DD-r²SCAN": [4.4, 4.0, 9.9, 0.1, -0.2, 0.1], "r²SCAN": [3.7, 3.4, 8.0, 0.3, -0.7, 0.2]}, "relaxation_volume_Å3": {"HSE06": 4.6, "DD-r²SCAN": 4.6, "r²SCAN": 4.0}, "relaxation_volume_with_the_Fermi_level_at_the_conduction_band_Å3": {"HSE06": 11.6, "DD-r²SCAN": 11.6, "r²SCAN": 10.7}, "slopes_of_the_formation_energy": {"meV_per_%_of_biaxial_strain": {"(0 0 1)": {"HSE06": -29, "DD-r²SCAN": -27, "r²SCAN": -26}}, "meV_per_%_of_strain_under_uniaxial_stress": {"[1 0 0]": {"HSE06": -13, "DD-r²SCAN": -12, "r²SCAN": -11}, "[1 1 0]": {"HSE06": -10, "DD-r²SCAN": -9, "r²SCAN": -10}, "[0 1 0]": {"HSE06": -8, "DD-r²SCAN": -8, "r²SCAN": -7}}}}, {"charge": 0, "net_spin_μB": 0, "structure_in_HSE06": {"point_group_within_0.1_Å": "1", "in_words": "One Zn has 4 N at 1.99 to 2.06 Å, and lies on a site of Al, which in the perfect crystal has 4 neighbours at a mean 1.89 Å. One Ge has 4 N at 1.82 to 1.88 Å, and lies on a site of Al, which in the perfect crystal has 4 neighbours at a mean 1.89 Å.", "nearest_atoms_Å": ["Ge 1.57 -0.01 -0.01", "Zn -1.57 0.01 0.01", "N 0.13 -0.94 -0.64", "N 1.57 0.00 1.87", "N 3.13 -0.88 -0.60", "N 1.57 1.77 -0.60", "N -1.53 1.91 -0.64", "N -3.19 -0.96 -0.64", "N -1.53 0.00 2.03"]}, "Bader_charges_and_volumes_in_HSE06": "Zn +1.11 e and 10.0 Å³; Ge +2.13 e and 8.2 Å³", "elastic_dipole_eV": {"HSE06": [5.4, 4.9, 6.4, -0.1, 0.0, -0.1], "DD-r²SCAN": [5.3, 4.7, 6.3, -0.1, 0.0, -0.1], "r²SCAN": [5.1, 4.6, 6.3, -0.1, 0.0, -0.1]}, "relaxation_volume_Å3": {"HSE06": 4.3, "DD-r²SCAN": 4.0, "r²SCAN": 4.1}, "slopes_of_the_formation_energy": {"meV_per_%_of_biaxial_strain": {"(0 0 1)": {"HSE06": -66, "DD-r²SCAN": -65, "r²SCAN": -62}}, "meV_per_%_of_strain_under_uniaxial_stress": {"[1 0 0]": {"HSE06": -27, "DD-r²SCAN": -27, "r²SCAN": -26}, "[1 1 0]": {"HSE06": -21, "DD-r²SCAN": -20, "r²SCAN": -19}, "[0 1 0]": {"HSE06": -22, "DD-r²SCAN": -22, "r²SCAN": -21}}}}, {"charge": -2, "net_spin_μB": 0, "structure_in_HSE06": {"point_group_within_0.1_Å": "1", "in_words": "One Zn has 4 N at 2.02 to 2.03 Å, and lies on a site of Al, which in the perfect crystal has 4 neighbours at a mean 1.89 Å. One Ge has 3 N at 1.93 to 2.02 Å, and lies on a site of Al, which in the perfect crystal has 4 neighbours at a mean 1.89 Å. One N lies between the sites, with 4 Al at 1.81 to 1.96 Å. A site of N, which in the perfect crystal has 4 neighbours at a mean 1.89 Å, is empty, with 1 Ge at 1.84 Å and 3 Al at 1.92 to 1.98 Å from its middle.", "nearest_atoms_Å": ["Ge -0.41 0.69 -1.14", "N -0.36 0.65 1.61", "Zn 1.16 -2.00 -1.17", "Al 1.20 -0.26 1.45", "Al -0.38 2.45 1.40", "Al -1.93 -0.24 1.40", "N 1.16 -0.12 -1.91", "Al -0.38 0.66 3.57", "N -0.49 -2.98 -1.83", "N -2.00 -0.28 -1.92", "N -0.39 2.55 -1.92", "N 2.81 -2.98 -1.82", "N 1.18 -2.02 0.86"]}, "Bader_charges_and_volumes_in_HSE06": "Zn +1.11 e and 10.1 Å³; Ge +1.07 e and 14.4 Å³; N -2.48 e and 15.3 Å³", "elastic_dipole_eV": {"HSE06": [20.5, 21.4, 13.4, -0.7, 1.0, 0.2], "DD-r²SCAN": [20.7, 21.6, 14.1, -0.7, 1.0, 0.1], "r²SCAN": [20.1, 20.9, 12.9, -0.5, 0.9, 0.2]}, "relaxation_volume_Å3": {"HSE06": 13.7, "DD-r²SCAN": 13.5, "r²SCAN": 13.5}, "relaxation_volume_with_the_Fermi_level_at_the_conduction_band_Å3": {"HSE06": -0.3, "DD-r²SCAN": -0.6, "r²SCAN": 0.0}, "slopes_of_the_formation_energy": {"meV_per_%_of_biaxial_strain": {"(0 0 1)": {"HSE06": -342, "DD-r²SCAN": -343, "r²SCAN": -339}}, "meV_per_%_of_strain_under_uniaxial_stress": {"[1 0 0]": {"HSE06": -116, "DD-r²SCAN": -117, "r²SCAN": -115}, "[1 1 0]": {"HSE06": -126, "DD-r²SCAN": -126, "r²SCAN": -126}, "[0 1 0]": {"HSE06": -122, "DD-r²SCAN": -124, "r²SCAN": -121}}}}], "levels": [{"transition": "(+1/0)", "above_the_valence_band_eV": {"HSE06": 0.43, "DD-r²SCAN": 0.91, "r²SCAN": 0.12}, "growth_of_its_distance_from_the_valence_band_meV_per_GPa": {"HSE06": -2, "DD-r²SCAN": -4, "r²SCAN": 1}, "growth_of_its_distance_from_the_conduction_band_meV_per_GPa": {"HSE06": 46, "DD-r²SCAN": 47, "r²SCAN": 41}}, {"transition": "(0/-2)", "above_the_valence_band_eV": {"HSE06": 5.19, "DD-r²SCAN": 5.82, "r²SCAN": 4.56}, "growth_of_its_distance_from_the_valence_band_meV_per_GPa": {"HSE06": 29, "DD-r²SCAN": 29, "r²SCAN": 29}, "growth_of_its_distance_from_the_conduction_band_meV_per_GPa": {"HSE06": 14, "DD-r²SCAN": 14, "r²SCAN": 13}}], "agreement_of_the_methods": "Each of the defect's volumes and slopes has 3 methods. Of the 19 that aren't close to zero, they agree on every sign, and their range is a median 6% of the largest size. They agree on the order of the charges' volumes.", "series_in_HSE06": {"hydrostatic_pressure": {"volume_change_%": [-1.5, 0.0, 1.5], "pressure_GPa": [3.27, 0.0, -3.08], "band_gap_eV": [5.761, 5.623, 5.485], "charge_+1": {"change_in_formation_energy_meV": [92, 0, -92], "the_same_at_the_conduction_band_meV": [230, 0, -229], "mean_distance_from_Zn_to_its_3_nearest_N_Å": [1.957, 1.966, 1.974], "mean_distance_from_Ge_to_its_4_nearest_N_Å": [1.854, 1.862, 1.87]}, "charge_0": {"change_in_formation_energy_meV": [85, 0, -83], "mean_distance_from_Zn_to_its_4_nearest_N_Å": [2.007, 2.019, 2.031], "mean_distance_from_Ge_to_its_4_nearest_N_Å": [1.856, 1.864, 1.871]}, "charge_-2": {"change_in_formation_energy_meV": [268, 0, -269], "mean_distance_from_Zn_to_its_4_nearest_N_Å": [2.015, 2.026, 2.038], "mean_distance_from_Ge_to_its_3_nearest_N_Å": [1.977, 1.989, 2.0]}, "(+1/0)_above_the_valence_band_eV": [0.423, 0.429, 0.437], "(0/-2)_above_the_valence_band_eV": [5.278, 5.186, 5.093]}, "biaxial_strain_on_(0 0 1)": {"strain_%": [-2.0, -1.0, 0.0, 1.0, 2.0], "stress_GPa": [-10.51, -5.05, 0.0, 4.65, 8.92], "volume_change_per_unit_strain": 1.42, "band_gap_eV": [6.014, 5.84, 5.623, 5.405, 5.189], "rise_of_the_valence_top_beyond_its_mean_slope_meV": [28, -2, 0, -4, -15], "charge_+1": {"change_in_formation_energy_meV": [90, 28, 0, -31, -66], "the_same_at_the_conduction_band_meV": [481, 245, 0, -249, -500], "mean_distance_from_Zn_to_its_3_nearest_N_Å": [1.941, 1.953, 1.966, 1.979, 1.994], "mean_distance_from_Ge_to_its_4_nearest_N_Å": [1.848, 1.855, 1.862, 1.869, 1.877]}, "charge_0": {"change_in_formation_energy_meV": [128, 65, 0, -66, -134], "mean_distance_from_Zn_to_its_4_nearest_N_Å": [1.995, 2.006, 2.019, 2.031, 2.045], "mean_distance_from_Ge_to_its_4_nearest_N_Å": [1.85, 1.857, 1.864, 1.871, 1.878]}, "charge_-2": {"change_in_formation_energy_meV": [600, 340, 0, -342, -686], "mean_distance_from_Zn_to_its_4_nearest_N_Å": [2.003, 2.014, 2.026, 2.039, 2.051], "mean_distance_from_Ge_to_its_3_nearest_N_Å": [1.958, 1.972, 1.989, 2.007, 2.028]}, "(+1/0)_above_the_valence_band_eV": [0.467, 0.466, 0.429, 0.394, 0.361], "(0/-2)_above_the_valence_band_eV": [5.422, 5.324, 5.186, 5.049, 4.91]}, "uniaxial_stress_along_[1 0 0]_unless_another_is_named": {"strain_%": [-1.0, 0.0, 1.0], "stress_GPa": [-3.53, 0.0, 3.35], "volume_change_per_unit_strain": 0.51, "band_gap_eV": [5.698, 5.623, 5.544], "charge_+1": {"direction": ["[0 1 0]", null, "[1 0 0]"], "change_in_formation_energy_meV": [7, 0, -14], "the_same_at_the_conduction_band_meV": [83, 0, -92], "mean_distance_from_Zn_to_its_3_nearest_N_Å": [1.961, 1.966, 1.971], "mean_distance_from_Ge_to_its_4_nearest_N_Å": [1.859, 1.862, 1.864]}, "charge_0": {"direction": ["[1 1 0]", null, "[1 0 0]"], "change_in_formation_energy_meV": [20, 0, -28], "mean_distance_from_Zn_to_its_4_nearest_N_Å": [2.014, 2.019, 2.023], "mean_distance_from_Ge_to_its_4_nearest_N_Å": [1.861, 1.864, 1.866]}, "charge_-2": {"direction": ["[1 0 0]", null, "[1 1 0]"], "change_in_formation_energy_meV": [111, 0, -130], "mean_distance_from_Zn_to_its_4_nearest_N_Å": [2.022, 2.026, 2.031], "mean_distance_from_Ge_to_its_3_nearest_N_Å": [1.983, 1.989, 1.997]}, "(+1/0)_above_the_valence_band_eV": [0.441, 0.429, 0.415], "(0/-2)_above_the_valence_band_eV": [5.232, 5.186, 5.135]}}, "run_times": ["HSE06 relaxation and search for lower states of the perfect supercell, in the DFT code (300 atoms): 30 s on one H100.", "HSE06 relaxation and search for lower states, in the DFT code, 3 runs (300 atoms): 33 to 36 s each on one H100.", "HSE06 relaxations and searches for lower states under strain of the perfect supercell, in the DFT code, 5 runs (300 atoms): 50 to 97 s each on one H200.", "HSE06 relaxations and searches for lower states under strain, in the DFT code, 3 runs (300 atoms): 219 to 247 s each on one H100.", "DD-r²SCAN relaxation and search for lower states of the perfect supercell, in the DFT code (300 atoms): 43 s on one H200.", "DD-r²SCAN relaxation and search for lower states, in the DFT code, 3 runs (300 atoms): 44 to 59 s each on one H100.", "r²SCAN relaxation and search for lower states of the perfect supercell, in the DFT code (300 atoms): 66 s on 16 vCPUs (AMD EPYC).", "r²SCAN relaxation and search for lower states, in the DFT code, 3 runs (300 atoms): 143 to 297 s each on 16 vCPUs (AMD EPYC 9755)."]}